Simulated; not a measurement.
{"reaction": "HfCl4 + Si(OOH)(OSiH3)3 → Hf(OOSi(OSiH3)3)Cl3 + HCl", "site": "Si(OOH)(OSiH3)3 stands for a hydroperoxide. The surface is silica.", "what": "Exchange. It breaks Hf–Cl and H–O, and makes Hf–O and H–Cl.", "about": "In area-selective deposition, unwanted growth often starts at a few sites or flaws of the surface that should stay bare. This is one first reaction at such a site, of a precursor, a fragment of one, an inhibitor, a co-reactant or a by-product. The second reactant is a small molecule that stands for one site of a surface, and its other groups only cap the bonds that would go on into the solid. It's free in the gas, so it lacks the solid's stiffness, crowding and neighbouring sites, and a cap that bends round and binds can set a value or a trend. Each molecule is taken as a monomer, though some dimerise, as many of Al's do. The entropies and rates are those of two free molecules, so they don't give a chance of sticking to a surface. The reaction was listed by rule, so the same pair may react faster in another way, and its molecules may never have been made. A complex may be held by a cap, and needn't be the lowest. Formulas show which atoms were joined at the start, and no multiple bonds.", "method": {"program": "PySCF 2.15.1, in Gaussian basis sets with density fitting. Elements beyond Kr have scalar-relativistic core potentials, and lighter ones no relativity.", "search": "The learned potential OrbMol-v2 searched each molecule's shapes, conformers and spins. It sought the path from random guesses with the bonds half made, and by drawing the free molecules together, and followed each saddle down on both sides. Isomers of one complex are taken to interconvert freely.", "structures": "The lowest few forms of each molecule and the lowest path's saddles were relaxed in ωB97X-D3(BJ), in def2-TZVP with def2-SVP on C and H. So were that path's intermediates, and the reactants' complex and the deepest one where the potential binds them by over 34 kJ/mol, in one whole spin. That functional also gave the harmonic vibrations (by finite differences), the dipoles, the Mayer bond orders and the Hirshfeld charges, whose free atoms are spherical, spin-restricted Hartree–Fock ones.", "energies": "Single points on those structures in def2-TZVPD, with no counterpoise correction. ωB97M-V is the main method, and each molecule has the spin that is lowest in it. Open shells are unrestricted, and so is a singlet saddle, pair's complex or molecule with a partly filled d shell, where ωB97X-D3(BJ) finds that lower. Those states were tested for stability only in that functional, from which the others start. The d⁰ molecules of Cr, Ru and Os were tested too, unless a doubt says otherwise, but are taken as open shells only where all four functionals prefer that by 8 kJ/mol or more, since exact exchange favours it. Other singlet molecules are restricted and untested. r²SCAN has no exact exchange, and usually puts barriers too low. Spin–orbit coupling is left out, but for the levels of free O, OH and halogen atoms, which are from separate first-order PBE0 runs in our DFT code.", "thermal_terms": "Ideal gases at 1 bar, of rigid rotors with unscaled harmonic vibrations, each in one conformer. The entropy of modes under about 100 cm⁻¹ is damped by Grimme's formula. All the methods share these terms.", "rates": "Transition-state theory from the free reactants over each saddle, with Eckart's tunnelling. That is in series with their meeting, as hard spheres 5 Å across, and with the products' parting, by detailed balance with such a meeting (or for a single product, with its falling apart at kT/h). They're forward rates, in the limit of high pressure, with any complex in a steady state. An error of 10 kJ/mol changes one eightfold at 300 °C. The shared entropies' error can be tenfold too, and isn't in the spread."}, "known_errors": ["Against measurements on small molecules, ωB97M-V missed three of our five marks. Its reaction enthalpies are off by 7 kJ/mol on average (8%) in 27 cases with no transition metal, which passed, and by 20 (24%) in 14 with one, which missed. Its 16 rates of abstraction are off threefold on average, which passed. Its 12 other rates are off twentyfold, and their changes between like cases by 106%, which missed. The worst are its only two of transition metals: Ti(NMe2)4 with NH3 is ten million times too slow, for no known reason, and Fe(CO)4 with H2, which changes spin, 20,000 times too fast. Its 20 activation energies are off by 7 kJ/mol (42%), which missed. In that order CCSD(T), which lacks that Ti case, is off by 6%, 16%, elevenfold, eightfold and 21%. Four more cases have no calculated rate. Nearly all the rates are of silanes and germanes, and none is of Mo, W, Ru, Rh or Ir, nor of an exchange between centres, a silylation, an addition to an oxo or a transfer of O.", "In 47 random cases with a rate, most of them small, a separate search from other random starts gave one over ten times higher in 1 (2%), by 300,000 times, and over ten times lower in 2.", "DFT refines only the potential's lowest saddle for a stage, unless that fails. ", "No site's model was checked against a measurement on a surface. So a small difference between two sites may be chance."], "molecules": {"HfCl4": {"spin": "singlet", "reacting_bonds": ["Hf–Cl 2.31 Å, order 1.17"], "charges_e": ["Hf +0.66"], "dipole_D": 0.0, "symmetry_number": 12}, "Si(OOH)(OSiH3)3": {"spin": "singlet", "reacting_bonds": ["H–O 0.97 Å, order 0.96"], "dipole_D": 1.13, "symmetry_number": 1}, "Hf(OOSi(OSiH3)3)Cl3": {"spin": "singlet", "reacting_bonds": ["Hf–O 2.04 Å, order 0.79"], "charges_e": ["Hf +0.63"], "dipole_D": 5.13, "symmetry_number": 1}, "HCl": {"spin": "singlet", "reacting_bonds": ["H–Cl 1.28 Å, order 0.99"], "dipole_D": 1.26, "symmetry_number": 1}}, "reaction_enthalpy_at_298_K_kJ_mol": {"ωB97M-V": -37.7, "PW6B95-D3(BJ)": -41.0, "PBE0-D3(BJ)": -25.7, "r²SCAN-D4": -28.5, "range": "15.3 kJ/mol, 46% of their mean size", "signs": "agree"}, "of_which_zero_point_kJ_mol": -9.3, "reaction_entropy_at_298_K_J_mol_K": -67.9, "ωB97M-V_reaction_free_energy_at_1_bar_kJ_mol": {"100 °C": -12.7, "200 °C": -6.6, "300 °C": -0.8, "400 °C": 4.8}, "paths": [{"whole_spin": "singlet", "tries": 224, "path": "The lowest found. A lower one may exist.", "stages": [{"saddle_between": "the reactants' complex and the products' complex, by descents on the potential, whose saddle is like this one", "imaginary_mode_cm-1": "381i", "enthalpy_over_the_free_reactants_at_298_K_kJ_mol": {"ωB97M-V": -29.2, "PW6B95-D3(BJ)": -30.9, "PBE0-D3(BJ)": -27.6, "r²SCAN-D4": -34.7, "range": "7.1 kJ/mol, 23% of their mean size", "signs": "agree"}, "of_which_zero_point_kJ_mol": -9.1, "entropy_at_298_K_J_mol_K": -198.2, "parting": ["Hf–Cl 2.74 Å, order 0.41", "H–O 1.43 Å, order 0.23"], "forming": ["Hf–O 2.16 Å, order 0.53", "H–Cl 1.41 Å, order 0.70"], "other_bonds_between_the_two": ["Hf–O 2.17 Å, order 0.40"], "charge_on_the_first_reactants_atoms_e": -0.02, "structure_Å": "Hf 0.00 0.00 0.00; Cl -1.71 2.14 0.02; Cl -0.58 -0.30 2.24; Cl 1.89 -1.39 -0.13; Cl -1.45 -1.12 -1.44; O 0.62 1.63 -1.27; H -0.61 2.23 -0.85; O 1.30 1.74 0.02; Si 2.95 2.12 -0.22; O 3.57 1.22 -1.38; Si 3.53 0.28 -2.73; H 4.19 1.04 -3.82; H 4.29 -0.96 -2.45; H 2.14 -0.04 -3.10; O 3.00 3.67 -0.59; Si 2.18 5.08 -0.31; H 2.53 6.03 -1.39; H 2.59 5.63 1.01; H 0.72 4.81 -0.31; O 3.56 1.81 1.23; Si 4.08 0.56 2.18; H 4.81 -0.42 1.34; H 4.97 1.14 3.20; H 2.90 -0.07 2.81"}], "lowest_complexes_found": [{"what": "the reactants' complex", "enthalpy_over_the_free_reactants_at_298_K_kJ_mol": {"ωB97M-V": -87.8, "PW6B95-D3(BJ)": -89.4, "PBE0-D3(BJ)": -78.1, "r²SCAN-D4": -72.0, "range": "17.4 kJ/mol, 21% of their mean size", "signs": "agree"}, "entropy_at_298_K_J_mol_K": -211.6, "parting": ["Hf–Cl 2.45 Å, order 0.86", "H–O 0.99 Å, order 0.90"], "forming": ["Hf–O 3.30 Å, order 0.03", "H–Cl 2.20 Å, order 0.10"], "other_bonds_between_the_two": ["Hf–O 2.32 Å, order 0.33", "Hf–O 2.34 Å, order 0.27"], "charge_on_the_first_reactants_atoms_e": -0.2}]}], "rates": {"°C": [100, 200, 300, 400], "log10_rate_constant_cm3_per_molecule_and_s": {"ωB97M-V": [-12.8, -13.5, -14.0, -14.3], "PW6B95-D3(BJ)": [-12.5, -13.3, -13.8, -14.2], "PBE0-D3(BJ)": [-13.0, -13.7, -14.2, -14.4], "r²SCAN-D4": [-12.0, -12.9, -13.5, -13.9], "range": [1.0, 0.8, 0.7, 0.5]}, "ωB97M-V_log10_chance_per_collision": [-3.1, -3.9, -4.4, -4.7], "ωB97M-V_limited_at_300_°C_by": "a saddle", "ωB97M-V_tunnelling_factor_at_the_highest_saddle": [1.0, 1.0, 1.0, 1.0]}, "doubts": ["Some of these results are doubtful; see the notes after them."], "notes_on_the_results": {"doubts": ["In the product the new group has bent back and binds the metal again (Hf–O 2.22 Å, order 0.39; Hf–O 2.40 Å, order 0.22), which lowers its enthalpy and entropy. A surface may not allow that, unless it's by a neighbouring group of the site itself.", "The highest saddle is also held by another of the model's groups (Hf–O 2.17 Å, order 0.40). Unless that is a neighbouring group of the site itself, a surface may not offer it, so the saddle may lie too low.", "Its highest saddle lies below the free reactants in electronic energy, where transition-state theory overstates the rate. No barrier was sought on the way into the complex before it."]}, "run_times": ["search over shapes, conformers and spins, with the learned potential OrbMol-v2, 4 runs (2 to 22 atoms): 10 to 123 s each on 4 vCPUs (AMD EPYC, Intel Xeon).", "ωB97X-D3(BJ) relaxations and vibrations, and single points in four functionals, in PySCF (5 atoms): 181 s on 8 vCPUs (AMD EPYC).", "ωB97X-D3(BJ) relaxations and vibrations, and single points in four functionals, in PySCF (19 atoms): 965 s on 16 vCPUs (AMD EPYC).", "ωB97X-D3(BJ) relaxations and vibrations, and single points in four functionals, in PySCF (22 atoms): 2,773 s on 32 vCPUs (AMD EPYC).", "ωB97X-D3(BJ) relaxations and vibrations, and single points in four functionals, in PySCF (2 atoms): 8 s on 4 vCPUs (AMD EPYC).", "search for a reaction's path, with the learned potential OrbMol-v2, 2 runs (24 atoms): 610 to 809 s each on 16 vCPUs (AMD EPYC, Intel Xeon).", "ωB97X-D3(BJ) saddle search and vibrations, and single points in four functionals, in PySCF (24 atoms): 3,469 s on 32 vCPUs (AMD EPYC).", "ωB97X-D3(BJ) relaxation of a complex, its vibrations, and single points in four functionals, in PySCF (24 atoms): 5,970 s on 32 vCPUs (AMD EPYC)."]}